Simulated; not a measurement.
{"formula": "Ti5PdPt2", "space_group": "P-4m2", "property": "plasma frequency and Fermi velocity", "method": {"name": "r²SCAN", "program": "The DFT code and BoltzTraP2 26.3.1", "known_error": "In our tests on 28 metals, its plasma frequencies missed the measured ones by 13% in the median and were mostly too high, most of all in the magnets Fe and FeSn, at 1.7 and 2.6 times the measured."}, "notes": ["BoltzTraP2 interpolated the bands from 392 irreducible k-points. The sums over the Fermi surface are at 300 K, without spin–orbit coupling. The plasma frequency is Drude's, unscreened. All electrons are taken to have one mean free path λ, which isn't calculated. Correlations that make electrons heavier are left out."], "values": {"plasma_frequency_eV": 3.2, "rms_fermi_velocity_1e5_m_per_s": 2.88, "resistivity_times_mean_free_path_1e-16_ohm_m2": 15.7, "lowest_plasma_frequency_eV": 2.46, "highest_plasma_frequency_eV": 3.51, "resistivity_times_mean_free_path_along_best_axis_1e-16_ohm_m2": 12.9, "resistivity_times_mean_free_path_along_worst_axis_1e-16_ohm_m2": 28.0}, "structure": {"cell": {"a": 4.976, "c": 5.04}, "sites": [["Ti", "1a", 0, 0, 0], ["Ti", "4k", 0.2555, 0.5, 0.2627], ["Pd", "1d", 0, 0, 0.5], ["Pt", "2g", 0, 0.5, 0.7782]], "relaxed_in": "r²SCAN", "starting_structure": "a guess, made by putting other elements into another crystal's structure, and relaxing or resizing it with learned potentials"}, "ground_state": {"method": "r²SCAN", "program": "dft", "energy_above_hull_meV_per_atom": 0, "magnetic_order": "none"}, "notes_on_the_results": {"notes": ["The plasma frequency is 3.51 eV in the ab plane and 2.46 along c, with a root mean square of 3.20. On their own k-mesh, these sums have 0.74 states per eV and atom at the Fermi level.", "The resistivity times λ is 12.9 × 10⁻¹⁶ Ω m² in the ab plane and 28.0 along c, with a harmonic mean of 15.7."]}, "run_times": {"this_property": ["r²SCAN single point with band energies, 2 runs (8 atoms, 360 k-points): 20 s (bands at 70 k-points) and 25 s (bands at 165 k-points) on 4 vCPUs.", "r²SCAN single point with band energies, 3 runs (8 atoms, 360 k-points): from 15 s (bands at 392 k-points) to 19 s (bands at 320 k-points) on 16 vCPUs (AMD EPYC), summing to 50 s.", "BoltzTraP2, band interpolation and Boltzmann transport, 3 runs (8 atoms, 7 bands): from 5 s (70 irreducible k-points) to 6 s (392 irreducible k-points) on 4 vCPUs (AMD EPYC), summing to 16 s.", "Together these used 17 vCPU-minutes."]}}